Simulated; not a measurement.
{"formula": "FrBrF2", "space_group": "R-3m", "property": "relaxed structure and formation energy", "method": {"name": "r²SCAN", "program": "dft", "known_error": "On oxides and halides in our tests, it missed measured formation enthalpies by 0.07 eV per atom and volumes by 1% on average."}, "notes": ["The values with spin–orbit coupling rest on a further run, with no atom moved. All the others leave it out.", "The hull is built from a list of measured and predicted phases of these elements, in the same method. Most of those were relaxed by a learned potential and then loosely by DFT, which in a few left the potential's cell as it was.", "The formation energy is relative to bcc Fr (a calculated form, as the solid has never been made), solid Br₂ and F₂ molecules.", "Our list of phases has no other structure of this formula, so none was compared.", "Nearly all the compounds of Fr from which the hull is built are copies of like elements' compounds, so a missing competing phase is likelier than usual.", "Francium has no stable isotope, so this crystal is radioactive.", "The gap of a halide in r²SCAN is typically 25 to 35% too narrow, by our tests.", "With spin–orbit coupling a gap in r²SCAN is usually too narrow, so it needn't be nearer the real one than the gap without."], "structure": {"cell": {"a": 5.112, "c": 17.425}, "sites": [["Fr", "3a", 0, 0, 0], ["Br", "3b", 0, 0, 0.5], ["F", "6c", 0, 0, 0.3868]], "relaxed_in": "r²SCAN", "before_relaxation": {"source": "a guess, made by putting other elements into another crystal's structure, with its cell estimated from like compounds, by learned potentials and a fit to DFT's volumes", "space_group": "R-3m", "cell": {"a": 4.899, "c": 19.018}, "sites": [["Fr", "3a", 0, 0, 0], ["Br", "3b", 0, 0, 0.5], ["F", "6c", 0, 0, 0.3937]]}}, "values": {"formation_energy_eV_per_atom": -1.845, "energy_above_hull_meV_per_atom": 0, "band_gap_eV": 3.68, "gap_is_direct": false, "least_direct_gap_eV": 3.79, "density_g_per_cm3": 4.31, "volume_Å3_per_atom": 32.87, "magnetic_order": "none", "formation_energy_with_spin_orbit_eV_per_atom": -1.845, "band_gap_with_spin_orbit_eV": 3.54, "least_direct_gap_with_spin_orbit_eV": 3.65, "dimensions_of_bonding": 3, "is_polar": false, "nearest_neighbours_Å": {"Br–F": 1.97, "Fr–F": 3.09}, "neighbours": {"Fr": "6 F at 3.09 Å", "Br": "2 F at 1.97 Å (180° apart)", "F": "1 Br at 1.97 Å and 3 Fr at 3.09 Å"}, "lowest_mixture_of_other_formulas": [{"formula": "FrBrF4", "space_group": "Immm", "share_of_atoms": 0.5, "formation_energy_eV_per_atom": -1.725, "structure_is_by_analogy": true}, {"formula": "FrBrF", "space_group": "I4/mmm", "share_of_atoms": 0.5, "formation_energy_eV_per_atom": -1.91, "structure_is_by_analogy": true}], "energy_above_that_mixture_meV_per_atom": -28}, "notes_on_the_results": {"notes": ["DFT reaches this structure both by itself and after a learned potential has taken the relaxation's first steps. No distortion of lower symmetry was looked for, except any that an order of spins or orbitals brings, so the crystal may be unstable against one.", "The relaxed crystal is itself among the listed phases, one built by analogy with a form of CsBrF₂.", "No moments survive from a start with parallel spins.", "The band gap is indirect, from Γ to the zone-boundary point k = (0, 0, 1.5). The least direct gap lies at the zone-boundary point k = (0, 0, 1.5). Here k is in the reciprocal axes of the conventional cell."]}, "run_times": {"relaxation_and_ground_state": ["The learned potential PET-MAD, first guess at the structure, which DFT may not use (4 atoms): 13 s on 4 vCPUs (AMD EPYC).", "r²SCAN single point, 4 runs (4 atoms): from 5 s (4×4×4 k-mesh) to 12 s (108 k-points, spin-polarised) on 4 vCPUs (Intel Xeon), summing to 36 s.", "r²SCAN relaxation, 4 runs (4 atoms): from 5 s (4×4×4 k-mesh, 2 steps) to 20 s (108 k-points, 8 steps) on 4 vCPUs (Intel Xeon), summing to 50 s.", "r²SCAN single point with band energies, 3 runs (4 atoms, 108 k-points): from 5 s (bands at 13 k-points) to 10 s (bands at 66 k-points) on 4 vCPUs (Intel Xeon), summing to 20 s.", "r²SCAN+SOC single point with band energies (4 atoms, 4×4×4 k-mesh, bands at 10 k-points): 19 s on 4 vCPUs (Intel Xeon).", "r²SCAN+SOC single point with band energies (4 atoms, 4×4×4 k-mesh, with a search for the band edges over many further k-points): 11 s on 16 vCPUs (Intel Xeon).", "Together these used 12 vCPU-minutes."]}}